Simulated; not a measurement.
{"series": "Single impacts of Ar on a rearranged form of amorphous Si₃N₄ with F and NH, along the normal, aimed at a point 0.1 Å from the highest Si atom", "what_changes": "the impact's energy", "about": "These values are gathered from the members' own records, and the series may have further members that aren't given here. A pair of members is compared in the methods that have both. The methods disagree on it if two put it in opposite orders, each by more than any stated margin, and it's otherwise too close to tell if one is within that margin. Signs are counted likewise. A percentage is null where the mean size is within the margin. Agreement between methods doesn't show that they're right.", "quantities": [{"quantity": "the share of its energy that the projectile takes away, in %", "methods_and_checks": ["Each value is from one trajectory of a neutral atom into a slab at rest, by Born–Oppenheimer dynamics in VASP in the functional that is named. It hasn't been checked against measurements. The periodic cells are small, which can change what leaves and the damage. Such cells were tested against much larger ones with Ar, on a learned potential. Where either cell lost an atom off its top, both lost as many in about 70%. The counts of broken bonds differed by 28% of their mean. Bonds are judged by distance."], "members": [{"member": "15 eV", "note": "In r²SCAN: The Ar is reflected, and keeps 1.95 eV (13.0% of its energy). Nothing else leaves within 324 fs. No bond is left broken or new.", "r²SCAN": 13.0}, {"member": "25 eV", "note": "In r²SCAN: The Ar is reflected, and keeps 2.84 eV (11.4% of its energy). Nothing else leaves within 308 fs. Once relaxed, atoms of the slab that have moved by over 1 Å: 2 F (the deepest began 0.3 Å beneath the host's top), of which 1 took a like atom's place. The furthest move is 3.01 Å. Bonds between its remaining atoms that are broken: 1 Si–F. New ones: 1 Si–F (1.63 Å).", "r²SCAN": 11.4}, {"member": "35 eV", "note": "In r²SCAN: The Ar is reflected, and keeps 3.49 eV (10.0% of its energy). Nothing else leaves within 548 fs. Once relaxed, atoms of the slab that have moved by over 1 Å: 1 Si, 3 F and 1 H (the deepest began 2.1 Å beneath the host's top), of which 2 took a like atom's place. The furthest move is 3.48 Å. Bonds between its remaining atoms that are broken: 3 Si–F and 1 Si–N. New ones: 3 Si–F and 2 Si–N (1.58 to 2.02 Å). Its own record lists a doubt.", "r²SCAN": 10.0}, {"member": "50 eV", "note": "In r²SCAN: The Ar is reflected, and keeps 3.38 eV (6.8% of its energy). Knocked clear, but too slow to get away: F. Once relaxed, atoms of the slab that have moved by over 1 Å: 2 Si and 1 F (the deepest began 2.1 Å beneath the host's top). The furthest move is 4.74 Å. Bonds between its remaining atoms that are broken: 2 Si–N and 1 Si–F. New ones: 2 Si–N and 1 Si–F (1.60 to 2.10 Å). Its own record lists a doubt.", "r²SCAN": 6.8}]}, {"quantity": "the projectile's greatest depth beneath the host's highest atom, in Å", "methods_and_checks": ["Each value is from one trajectory of a neutral atom into a slab at rest, by Born–Oppenheimer dynamics in VASP in the functional that is named. It hasn't been checked against measurements."], "members": [{"member": "15 eV", "r²SCAN": -0.8}, {"member": "25 eV", "r²SCAN": -0.46}, {"member": "35 eV", "note": "Its own record lists a doubt.", "r²SCAN": -0.24}, {"member": "50 eV", "note": "Its own record lists a doubt.", "r²SCAN": -0.04}]}, {"quantity": "the greatest kinetic energy of any of the slab's atoms, in eV", "methods_and_checks": ["Each value is from one trajectory of a neutral atom into a slab at rest, by Born–Oppenheimer dynamics in VASP in the functional that is named. It hasn't been checked against measurements."], "members": [{"member": "15 eV", "r²SCAN": 7.14}, {"member": "25 eV", "r²SCAN": 12.33}, {"member": "35 eV", "note": "Its own record lists a doubt.", "r²SCAN": 17.26}, {"member": "50 eV", "note": "Its own record lists a doubt.", "r²SCAN": 23.92}]}, {"quantity": "the potential energy at the step with the greatest force on the projectile, in eV", "methods_and_checks": ["Single points in VASP on structures from one r²SCAN trajectory for each member, counted from the slab at rest and the projectile far away. All the methods share those structures, and what an impact leaves is partly chance, so their agreement doesn't make a jump between members a trend. No such energy has been checked against a measurement."], "members": [{"member": "15 eV", "r²SCAN": 4.98, "r²SCAN+rVV10": 4.89, "PBEsol": 4.74, "RPBE": 5.33}, {"member": "25 eV", "r²SCAN": 7.79, "r²SCAN+rVV10": 7.7, "PBEsol": 7.42, "RPBE": 8.12}, {"member": "35 eV", "note": "Its own record lists a doubt.", "r²SCAN": 10.57, "r²SCAN+rVV10": 10.47, "PBEsol": 10.08, "RPBE": 10.89}, {"member": "50 eV", "note": "Its own record lists a doubt.", "r²SCAN": 14.45, "r²SCAN+rVV10": 14.33, "PBEsol": 13.79, "RPBE": 14.72}], "agreement": {"margin": 0.2, "all methods": {"on_each_member's_sign": {"agree": 4, "disagree": 0}, "on_each_pair's_order": {"agree": 6, "disagree": 0}}, "r²SCAN+rVV10 against r²SCAN": {"on_each_member's_sign": {"agree": 4, "disagree": 0}, "on_each_pair's_order": {"agree": 6, "disagree": 0}, "mean_difference": -0.1, "mean_absolute_difference_as_percent_of_the_mean_size": 1.1, "mean_absolute_difference_in_changes_between_members_as_percent_of_their_mean_size": 0.3}, "PBEsol against r²SCAN": {"on_each_member's_sign": {"agree": 4, "disagree": 0}, "on_each_pair's_order": {"agree": 6, "disagree": 0}, "mean_difference": -0.44, "mean_absolute_difference_as_percent_of_the_mean_size": 4.7, "mean_absolute_difference_in_changes_between_members_as_percent_of_their_mean_size": 4.4}, "RPBE against r²SCAN": {"on_each_member's_sign": {"agree": 4, "disagree": 0}, "on_each_pair's_order": {"agree": 6, "disagree": 0}, "mean_difference": 0.318, "mean_absolute_difference_as_percent_of_the_mean_size": 3.4, "mean_absolute_difference_in_changes_between_members_as_percent_of_their_mean_size": 0.8}}}, {"quantity": "the lasting energy of the relaxed slab and of all that left it, in eV", "methods_and_checks": ["Single points in VASP on structures from one r²SCAN trajectory for each member, counted from the slab at rest and the projectile far away. All the methods share those structures, and what an impact leaves is partly chance, so their agreement doesn't make a jump between members a trend. No such energy has been checked against a measurement. The periodic cells are small, which can change what leaves and the damage. Such cells were tested against much larger ones with Ar, on a learned potential. Where either cell lost an atom off its top, both lost as many in about 70%. The counts of broken bonds differed by 28% of their mean. Bonds are judged by distance."], "members": [{"member": "15 eV", "note": "No bond is left broken or new."}, {"member": "25 eV", "r²SCAN": 3.65, "r²SCAN+rVV10": 3.6, "PBEsol": 3.37, "RPBE": 3.48}, {"member": "35 eV", "note": "Its own record lists a doubt.", "r²SCAN": 2.76, "r²SCAN+rVV10": 2.72, "PBEsol": 2.29, "RPBE": 2.58}, {"member": "50 eV", "note": "It's left out, since something that couldn't get away along the normal was taken out. Its own record lists a doubt."}], "agreement": {"margin": 0.3, "all methods": {"on_each_member's_sign": {"agree": 2, "disagree": 0}, "on_each_pair's_order": {"agree": 1, "disagree": 0}}, "r²SCAN+rVV10 against r²SCAN": {"on_each_member's_sign": {"agree": 2, "disagree": 0}, "on_each_pair's_order": {"agree": 1, "disagree": 0}, "mean_difference": -0.045, "mean_absolute_difference_as_percent_of_the_mean_size": 1.4, "mean_absolute_difference_in_changes_between_members_as_percent_of_their_mean_size": 1.1}, "PBEsol against r²SCAN": {"on_each_member's_sign": {"agree": 2, "disagree": 0}, "on_each_pair's_order": {"agree": 1, "disagree": 0}, "mean_difference": -0.375, "mean_absolute_difference_as_percent_of_the_mean_size": 11.7, "mean_absolute_difference_in_changes_between_members_as_percent_of_their_mean_size": 21.3}, "RPBE against r²SCAN": {"on_each_member's_sign": {"agree": 2, "disagree": 0}, "on_each_pair's_order": {"agree": 1, "disagree": 0}, "mean_difference": -0.175, "mean_absolute_difference_as_percent_of_the_mean_size": 5.5, "mean_absolute_difference_in_changes_between_members_as_percent_of_their_mean_size": 1.1}}}]}